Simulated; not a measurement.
{"series": "Pairs of P on a site of Si with a defect on a site of C in 4H-SiC, at the charge +3", "what_changes": "the partner", "about": "These values are gathered from the members' own records, and the series may have further members that aren't given here. A pair of members is compared in the methods that have both. The methods disagree on it if two put it in opposite orders, each by more than any stated margin, and it's otherwise too close to tell if one is within that margin. Signs are counted likewise. A percentage is null where the mean size is within the margin. Agreement between methods doesn't show that they're right.", "quantities": [{"quantity": "the relaxation volume with the Fermi level tied to the conduction band's edge, in Å³", "methods_and_checks": ["Plane-wave PAW DFT, from supercells' stresses, with each method on its own lattice. Against measurements, and as a share of their mean size, HSE06 missed the volumes of 12 dopants in Si, Ge, GaAs and diamond by 20% on average, the pressure shifts of 16 levels in Si, Ge, GaAs and InP by 19%, and the traceless dipoles of 6 defects in Si and diamond by 26%, with every clear sign right. Most of those levels' shifts are largely the band's own. No other host was checked, and so no oxide or nitride."], "members": [{"member": "O on a site of C", "note": "In the search this pair lay above its separated parts at every Fermi level, so it isn't bound, and would last only while they can't move.", "HSE06": -0.3, "DD-r²SCAN": 0.0, "r²SCAN": 0.3}, {"member": "S on a site of C", "note": "In the search this pair lay above its separated parts at every Fermi level, so it isn't bound, and would last only while they can't move.", "HSE06": 8.8, "DD-r²SCAN": 9.2, "r²SCAN": 9.3}], "agreement": {"margin": 0.7, "all methods": {"on_each_member's_sign": {"agree": 1, "disagree": 0, "too_close_to_tell": 1}, "on_each_pair's_order": {"agree": 1, "disagree": 0}}, "DD-r²SCAN against HSE06": {"on_each_member's_sign": {"agree": 1, "disagree": 0, "too_close_to_tell": 1}, "on_each_pair's_order": {"agree": 1, "disagree": 0}, "mean_difference": 0.35, "mean_absolute_difference_as_percent_of_the_mean_size": 7.7, "mean_absolute_difference_in_changes_between_members_as_percent_of_their_mean_size": 1.1}, "r²SCAN against HSE06": {"on_each_member's_sign": {"agree": 1, "disagree": 0, "too_close_to_tell": 1}, "on_each_pair's_order": {"agree": 1, "disagree": 0}, "mean_difference": 0.55, "mean_absolute_difference_as_percent_of_the_mean_size": 12.1, "mean_absolute_difference_in_changes_between_members_as_percent_of_their_mean_size": 1.1}}}]}